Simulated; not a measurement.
{"formula": "Ca5Rh2Au", "space_group": "I4/mcm", "property": "Bader charges", "method": {"name": "r²SCAN, with Bader's analysis of the density", "program": "our DFT code", "known_error": "In our tests on over 100 crystals, our DFT code's and VASP's mean charges of an element differed by 0.01 e in the median, and by about 0.3 e at most, in perchlorates, where our DFT code's match a calculation with all the electrons."}, "notes": ["A Bader charge is not an oxidation state: in a salt it's usually smaller, and in an alloy it also counts how the atoms share the space.", "Our own script averages the atoms' charges, and gives any maximum of the density on a bond between two like atoms of a non-metal or metalloid to those atoms.", "Electrons between the atoms, as in an electride, count as an atom's unless the density has a maximum there.", "The values leave out spin–orbit coupling."], "structure": {"cell": {"a": 7.652, "c": 14.053}, "sites": [["Ca", "4c", 0, 0, 0], ["Ca", "16l", 0.1697, 0.6697, 0.1361], ["Rh", "8h", 0.377, 0.877, 0], ["Au", "4a", 0, 0, 0.25]], "relaxed_in": "r²SCAN", "starting_structure": "a guess, made by putting other elements into another crystal's structure, and relaxing or resizing it with learned potentials"}, "values": {"mean_charges_e": {"Ca": 1.24, "Rh": -2.08, "Au": -2.05}, "mean_basin_volumes_Å3": {"Ca": 16.4, "Rh": 37.4, "Au": 49.1}}, "ground_state": {"method": "r²SCAN", "program": "our DFT code", "energy_above_hull_meV_per_atom": 0, "magnetic_order": "none"}, "run_times": {"this_property": ["Our DFT code, r²SCAN single point with Bader charges (16 atoms, 245 k-points): 13 s on 16 vCPUs (AMD EPYC)."]}}